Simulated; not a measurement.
{"material": "Fddd TiGe₂(001) on P3₂21 SiO₂(01-11)", "family": "metals on semiconductors and insulators", "design": {"substrate": "SiO2", "film": "TiGe2", "fit": 1}, "method": "One abrupt interface between two stoichiometric slabs in vacuum, at 0 K, with the film strained to the substrate. Indices are on the axes of each space group's standard setting. Each crystal was relaxed beforehand in r²SCAN+rVV10 in VASP. The learned potential PET-MAD ranked its faces and endings, and with D3 chose the arrangement, and but for magnetic metals and some other magnets set the film's thinning and inner displacements and each slab's far face, which DFT holds as they are. r²SCAN+rVV10 in our DFT code (PAW, 480 eV, dipole correction) relaxed up to 6 Å on each side of the interface, and the same atoms of each slab alone, for up to three pairs of endings. The values are those of the pair with the highest work of separation less the cost of its two cuts, which is the potential's less what the bare slabs gain in DFT. Band edges are those of the unstrained bulk crystals in HSE06, plus any spin–orbit shift from r²SCAN in VASP, lined up by the atoms' potentials in each slab's middle, and followed to the interface along any field there.", "check_against_measurements": {"summary": "The barriers were compared with published measurements on 249 pairs, whatever face was measured and with a pair's two barriers related by its measured gap, and were 0.45 eV off for electrons and 0.53 for holes (root mean square), with the largest misses on wide gaps. Their differences between two substrates under one metal beat predicting none, though for electrons only narrowly without the gaps of over 5 eV, but those between two metals on one substrate didn't: they were 0.44 eV off against 0.38, though 70% of those measured at 0.2 eV or more had the right sign. The works were compared with those of 62 pairs, mostly from liquid drops on ceramics or glass and then raised by 28% (the median by which the solid metals' calculated surface energies exceed their liquids' measured surface tensions), and were 0.76 J/m² too high on average, most of all on nitrides, SiC and diamond, and their differences were worse than predicting none (1.04 against 0.54 J/m²). The dipole is unchecked. Where two metals' barriers were calculated to differ by 0.65 eV or more, the measured difference was typically a third of that, so a ranking of metals is the calculation's, and may not hold in real contacts. The 25 electron barriers that were calculated at 0.6 eV or less, with 1.5 eV or more for holes, were 0.5 eV too low on average. About a fifth of the library was added after this comparison: most of its magnets, ordered alloys and semimetals, every crystal of over 24 atoms, and those with Pr, Nd or a noble gas. Eleven electron barriers with those metals, seven of them Cr's, were then 0.77 eV off, or 0.43 without Cr on BN, which was 2.2 eV too low. Three more were stopped unfinished.", "properties": {"electron barrier": {"bar": "missed, with an error in a change of substrate of 0.63 eV, against a bar of 0.40 and 1.31 for predicting no change", "least_change_taken_as_resolved": "0.65 eV"}, "hole barrier": {"bar": "missed, with an error in a change of substrate of 0.80 eV, against a bar of 0.40 and 1.71 for predicting no change", "least_change_taken_as_resolved": "0.8 eV"}}, "failed": {"a barrier's change between two metals on one substrate": "an error of 0.44 eV, against a bar of 0.40 and 0.38 for predicting no change", "work of separation": "an error in a change of 1.04 J/m², against a bar of 0.45 and 0.54 for predicting no change"}}, "known_limit": "Against measurements of liquid metals on crystals with a gap, this method's works of separation did worse than predicting no change. They are those of ideal, clean faces, and can be many times the measured ones, above all on diamond, SiC and nitrides.", "warnings": ["Nothing tests how far the two crystals would react in time, or whether this interface could be grown. Other faces, endings or oxygen contents can give very different values."], "caution": "Some of these results are doubtful; see the notes after them.", "substrate": {"formula": "SiO2", "space_group": "P3_221", "lattice_lengths_A": [4.874, 4.874, 5.383], "face": "(01-11)", "cells_in_the_ending": 1, "outer_planes_before_relaxing": "O, SiO at 0.9 Å, SiO₂ at 1.3 Å, SiO at 1.7 Å", "on_the_relaxed_bare_face": "each element's outermost atom lies at a depth of 0.0 Å for O and 0.9 Å for Si", "hse06_gap_eV": 7.86, "r2scan_rvv10_gap_without_spin_orbit_coupling_eV": 6.59, "spin_orbit_coupling_included": false, "bare_ionisation_energy_eV": 9.22, "bare_electron_affinity_eV": 1.36}, "film": {"formula": "TiGe2", "space_group": "Fddd", "lattice_lengths_A": [5.016, 8.589, 8.74], "face": "(001)", "cells_in_the_ending": 1, "outer_planes_before_relaxing": "TiGe₂, TiGe₂ at 2.2 Å", "on_the_relaxed_bare_face": "each element's outermost atom lies at a depth of 0.0 Å for Ge and 0.5 Å for Ti", "note": "The lattice lengths are the unstrained crystal's, and the bare levels the strained film's.", "bare_work_function_eV": 4.35}, "fit": "5 cells of TiGe₂(001) on 3 of SiO₂(01-11), with [100] along [2-1-10], in 100.0 Å² and 252 atoms; the film is strained by −2.8% and −4.4% in the plane and +2.3% along its normal", "values": {"electron_barrier_eV": 3.56, "hole_barrier_eV": 4.31, "work_of_separation_J_per_m2": 1.18, "shortest_distance_across_A": 1.85, "interface_dipole_eV": -0.56}, "standard_errors": {"electron_barrier_eV": 0.14, "hole_barrier_eV": 0.14, "interface_dipole_eV": 0.14}, "definitions": {"electron_barrier_eV": "The substrate's conduction edge less the Fermi level.", "hole_barrier_eV": "The Fermi level less the substrate's valence edge.", "work_of_separation_J_per_m2": "The energy to part the interface into two relaxed slabs, with the film still strained.", "shortest_distance_across_A": "The shortest distance between an atom of the substrate and one of the film.", "interface_dipole_eV": "How far joining raises the film's levels against the substrate's, from where a common vacuum level puts them.", "standard_errors": "Rough allowances for tied endings, a field in a slab, charge in r²SCAN's bands or a semimetal's gap on the k-mesh. They aren't statistical, and leave out the method's own error."}, "search": ["the learned potential PET-MAD, with D3's dispersion, relaxed 32 placings, and has a work of separation of 1.82 J/m² for this one", "SiO₂ ends, before relaxing and in one cell of its face, in O, SiO at 0.9 Å, SiO₂ at 1.3 Å, SiO at 1.7 Å", "TiGe₂ ends, before relaxing and in one cell of its face, in TiGe₂, TiGe₂ at 2.2 Å"], "other_endings": [], "bonding": "shortest distance across 1.85 Å (Ti–O, the film's atom first); contacts within 1.17 times their covalent radii and 0.7 Å of both atoms' shortest: Ti–O 4.0 per nm² at 1.85–2.42 Å, Ge–Si 2.0 per nm² at 2.42–2.43 Å, Ti–Si 2.0 per nm² at 2.68–3.10 Å", "structure": {"cell_A": [[4.874, 0.0, 0.0], [-2.437, 20.521, 0.0], [0.0, 0.0, 46.08]], "symbols": "O Si O O Si O O Si O O Si O O Si O O Si O O Si O O Si O O Si O O Si O O Si O O Si O O Si O O Si O O Si O O Si O O Si O O Si O O Si O O Si O O Si O O Si O O Si O O Si O O Si O O Si O O Si O O Si O O Si O O Si O O Si O O Si O O Si O O Si O O Si O O Si O O Si O O Si O O Si O O Si O O Si O O Si O O Si O O Si O O Si O O Si O O Si O O Si O O Si O O Si O O Si O O Si O O Si O O Si O Ti Ge Ge Ti Ge Ge Ti Ge Ge Ti Ge Ge Ti Ge Ge Ti Ge Ge Ti Ge Ge Ti Ge Ge Ti Ge Ge Ti Ge Ge Ti Ge Ge Ti Ge Ge Ti Ge Ge Ti Ge Ge Ti Ge Ge Ti Ge Ge Ti Ge Ge Ti Ge Ge Ti Ge Ge Ti Ge Ge Ti Ge Ge Ti Ge Ge Ti Ge Ge Ti Ge Ge Ti Ge Ge Ti Ge Ge Ti Ge Ge Ti Ge Ge Ti Ge Ge Ti Ge Ge", "substrate_atoms": 162, "positions_from_the_learned_potential_A": [[-1.33, 19.16, 7.01], [-1.07, 14.24, 8.98], [1.81, 17.15, 7.81], [-0.11, 15.3, 8.28], [-2.14, 18.5, 8.13], [2.3, 14.67, 8.83], [1.65, 19.55, 8.92], [1.31, 15.95, 8.7], [-1.29, 17.99, 9.49], [1.1, 16.39, 10.26], [-1.28, 18.38, 11.02], [-0.72, 14.52, 10.93], [-0.29, 19.65, 11.3], [0.17, 15.92, 11.45], [2.18, 18.82, 11.65], [-0.86, 17.07, 11.88], [1.16, 20.01, 11.87], [1.11, 15.6, 12.71], [1.11, 20.33, 13.45], [1.13, 15.86, 14.3], [-0.76, 18.8, 14.45], [2.09, 17.13, 14.62], [0.17, 20.08, 14.74], [-0.35, 16.2, 14.85], [1.67, 14.53, 15.02], [-1.31, 17.46, 15.17], [1.11, 19.84, 16.03], [-1.33, 17.72, 16.77], [1.13, 20.1, 17.62], [1.67, 16.19, 17.77], [-0.35, 14.52, 17.94], [2.61, 17.48, 18.06], [-0.35, 20.44, 18.17], [1.67, 18.77, 18.35], [1.13, 14.86, 18.49], [-1.33, 17.23, 19.35], [1.11, 15.12, 20.09], [-1.28, 17.53, 20.93], [1.7, 20.46, 21.09], [-0.34, 18.8, 21.29], [0.24, 14.95, 21.46], [2.08, 17.82, 21.4], [-0.72, 16.22, 21.67], [1.17, 19.1, 21.76], [1.12, 14.87, 22.84], [1.32, 19.29, 23.35], [1.55, 14.93, 24.39], [-0.24, 17.87, 24.91], [2.83, 15.93, 24.53], [0.67, 19.22, 24.8], [0.39, 15.42, 25.49], [-0.37, 20.46, 24.97], [-0.88, 16.51, 25.5], [1.9, 19.26, 25.87], [3.54, 5.48, 7.01], [3.81, 0.56, 8.98], [1.81, 3.47, 7.81], [-0.11, 1.62, 8.28], [2.73, 4.82, 8.13], [2.3, 0.99, 8.83], [1.65, 5.86, 8.92], [1.31, 2.27, 8.7], [3.58, 4.31, 9.49], [1.1, 2.71, 10.26], [3.59, 4.7, 11.02], [4.15, 0.84, 10.93], [-0.29, 5.97, 11.3], [0.17, 2.24, 11.45], [2.18, 5.14, 11.65], [4.02, 3.39, 11.88], [1.16, 6.33, 11.87], [1.11, 1.92, 12.71], [1.11, 6.65, 13.45], [1.13, 2.18, 14.3], [4.11, 5.11, 14.45], [2.09, 3.44, 14.62], [0.17, 6.4, 14.74], [4.53, 2.52, 14.85], [1.67, 0.85, 15.02], [3.57, 3.78, 15.17], [1.11, 6.16, 16.03], [3.54, 4.04, 16.77], [1.13, 6.42, 17.62], [1.67, 2.51, 17.77], [4.53, 0.84, 17.94], [2.61, 3.8, 18.06], [-0.35, 6.76, 18.17], [1.67, 5.08, 18.35], [1.13, 1.18, 18.49], [3.54, 3.55, 19.35], [1.11, 1.44, 20.09], [3.55, 3.82, 20.95], [1.59, 6.78, 21.08], [-0.38, 5.08, 21.27], [0.2, 1.22, 21.4], [2.08, 4.19, 21.53], [4.12, 2.5, 21.68], [1.08, 5.44, 21.84], [1.18, 0.99, 22.67], [0.99, 5.73, 23.43], [1.42, 1.25, 24.25], [-0.37, 4.06, 24.93], [2.45, 2.48, 24.51], [0.09, 5.59, 24.78], [-0.01, 1.52, 24.95], [3.64, 6.53, 24.79], [3.79, 2.68, 25.44], [0.9, 6.14, 26.08], [1.11, 12.32, 7.01], [1.37, 7.4, 8.98], [-0.63, 10.31, 7.81], [2.32, 8.46, 8.28], [0.29, 11.66, 8.13], [-0.13, 7.83, 8.83], [-0.79, 12.7, 8.92], [3.75, 9.11, 8.7], [1.14, 11.15, 9.49], [3.54, 9.55, 10.26], [1.16, 11.54, 11.02], [1.71, 7.68, 10.93], [2.15, 12.81, 11.3], [2.61, 9.08, 11.45], [-0.26, 11.98, 11.65], [1.58, 10.23, 11.88], [-1.28, 13.17, 11.87], [3.54, 8.76, 12.71], [-1.33, 13.49, 13.45], [3.57, 9.02, 14.3], [1.67, 11.96, 14.45], [-0.35, 10.28, 14.62], [2.61, 13.24, 14.74], [2.09, 9.36, 14.85], [-0.76, 7.69, 15.02], [1.13, 10.62, 15.17], [-1.33, 13.0, 16.03], [1.11, 10.88, 16.77], [-1.31, 13.26, 17.62], [-0.76, 9.35, 17.77], [2.09, 7.68, 17.94], [0.17, 10.64, 18.06], [2.09, 13.6, 18.17], [-0.76, 11.92, 18.35], [3.57, 8.02, 18.49], [1.11, 10.39, 19.35], [3.54, 8.28, 20.09], [1.15, 10.7, 20.92], [-0.68, 13.62, 21.37], [2.1, 11.98, 21.23], [2.55, 8.05, 21.32], [-0.34, 11.0, 21.43], [1.68, 9.37, 21.65], [-1.3, 12.22, 21.86], [3.47, 7.79, 22.6], [-1.41, 12.17, 23.47], [3.26, 7.96, 24.18], [1.23, 10.95, 24.42], [-0.69, 9.18, 24.66], [2.45, 11.99, 24.69], [1.77, 8.37, 24.63], [1.85, 13.47, 24.97], [0.8, 9.56, 25.14], [3.18, 11.45, 26.01], [1.7, 13.07, 38.92], [1.6, 15.8, 39.07], [1.8, 18.54, 39.07], [0.48, 15.12, 36.71], [2.89, 16.47, 36.79], [0.52, 17.87, 36.79], [1.7, 17.17, 34.55], [1.69, 19.93, 34.55], [1.72, 14.42, 34.55], [2.92, 15.13, 32.32], [0.48, 16.48, 32.33], [-1.98, 17.87, 32.36], [1.75, 13.1, 30.17], [1.67, 15.82, 30.08], [1.65, 18.54, 30.11], [-2.28, 19.29, 27.59], [-1.91, 16.57, 27.68], [0.37, 17.89, 28.0], [-0.73, 17.17, 38.92], [-0.84, 19.9, 39.07], [1.8, 2.12, 39.07], [-1.95, 19.22, 36.71], [2.89, 0.05, 36.79], [0.52, 1.45, 36.79], [1.7, 0.76, 34.55], [1.69, 3.51, 34.55], [-0.72, 18.53, 34.55], [0.45, 19.24, 32.33], [0.45, 0.07, 32.35], [2.88, 1.45, 32.35], [-0.81, 17.15, 30.16], [-0.86, 19.86, 30.1], [1.63, 2.11, 30.15], [2.89, 2.78, 28.01], [2.6, 0.09, 27.91], [0.4, 1.5, 27.88], [4.14, 0.75, 38.92], [4.04, 3.49, 39.07], [-0.64, 6.22, 39.07], [2.92, 2.81, 36.71], [0.45, 4.16, 36.79], [2.95, 5.56, 36.79], [4.14, 4.86, 34.55], [-0.75, 7.61, 34.55], [4.15, 2.11, 34.55], [0.47, 2.81, 32.37], [2.92, 4.17, 32.36], [0.49, 5.57, 32.36], [4.04, 0.73, 30.17], [4.14, 3.48, 30.16], [-0.68, 6.27, 30.13], [0.59, 6.79, 27.77], [0.53, 4.03, 27.98], [3.12, 5.45, 27.97], [1.7, 4.86, 38.92], [1.6, 7.59, 39.07], [1.8, 10.33, 39.07], [0.48, 6.91, 36.71], [2.89, 8.26, 36.79], [0.52, 9.66, 36.79], [1.7, 8.96, 34.55], [1.69, 11.72, 34.55], [1.72, 6.22, 34.55], [2.93, 6.91, 32.34], [0.5, 8.28, 32.33], [2.95, 9.66, 32.31], [1.73, 4.87, 30.19], [1.76, 7.61, 30.09], [1.78, 10.34, 30.06], [3.06, 11.05, 27.79], [2.97, 8.19, 27.89], [0.7, 9.67, 27.57], [-0.73, 8.96, 38.92], [-0.84, 11.69, 39.07], [-0.64, 14.43, 39.07], [2.92, 11.01, 36.71], [0.45, 12.37, 36.79], [2.95, 13.77, 36.79], [-0.74, 13.07, 34.55], [-0.75, 15.82, 34.55], [-0.72, 10.32, 34.55], [0.52, 11.01, 32.32], [2.95, 12.36, 32.34], [0.49, 13.77, 32.35], [-0.64, 9.0, 30.07], [-0.65, 11.73, 30.08], [-0.73, 14.44, 30.09], [0.47, 15.15, 27.8], [0.59, 12.41, 27.92], [2.94, 13.9, 27.91]], "relaxed_positions_A": [[-1.33, 19.16, 7.01], [-1.07, 14.24, 8.98], [1.81, 17.15, 7.81], [-0.11, 15.3, 8.28], [-2.14, 18.5, 8.13], [2.3, 14.67, 8.83], [1.65, 19.55, 8.92], [1.31, 15.95, 8.7], [-1.29, 17.99, 9.49], [1.1, 16.39, 10.26], [-1.28, 18.38, 11.02], [-0.72, 14.52, 10.93], [-0.29, 19.65, 11.3], [0.17, 15.92, 11.45], [2.18, 18.82, 11.65], [-0.86, 17.07, 11.88], [1.16, 20.01, 11.87], [1.11, 15.6, 12.71], [1.11, 20.33, 13.45], [1.13, 15.86, 14.3], [-0.76, 18.8, 14.45], [2.09, 17.13, 14.62], [0.17, 20.08, 14.74], [-0.35, 16.2, 14.85], [1.67, 14.53, 15.02], [-1.31, 17.46, 15.17], [1.11, 19.84, 16.03], [-1.33, 17.72, 16.77], [1.13, 20.1, 17.62], [1.67, 16.19, 17.77], [-0.35, 14.52, 17.94], [2.61, 17.48, 18.06], [-0.35, 20.44, 18.17], [1.67, 18.77, 18.35], [1.13, 14.86, 18.49], [-1.33, 17.23, 19.35], [1.11, 15.12, 20.09], [-1.3, 17.53, 20.94], [1.69, 20.45, 21.03], [-0.36, 18.8, 21.27], [0.24, 14.94, 21.47], [2.06, 17.82, 21.39], [-0.74, 16.21, 21.66], [1.15, 19.11, 21.75], [1.12, 14.87, 22.83], [1.29, 19.34, 23.32], [1.56, 14.94, 24.39], [-0.24, 17.86, 24.84], [2.83, 15.94, 24.5], [0.66, 19.23, 24.8], [0.39, 15.42, 25.47], [-0.38, 20.46, 24.98], [-0.87, 16.53, 25.49], [1.91, 19.22, 25.83], [3.54, 5.48, 7.01], [3.81, 0.56, 8.98], [1.81, 3.47, 7.81], [-0.11, 1.62, 8.28], [2.73, 4.82, 8.13], [2.3, 0.99, 8.83], [1.65, 5.86, 8.92], [1.31, 2.27, 8.7], [3.58, 4.31, 9.49], [1.1, 2.71, 10.26], [3.59, 4.7, 11.02], [4.15, 0.84, 10.93], [-0.29, 5.97, 11.3], [0.17, 2.24, 11.45], [2.18, 5.14, 11.65], [4.02, 3.39, 11.88], [1.16, 6.33, 11.87], [1.11, 1.92, 12.71], [1.11, 6.65, 13.45], [1.13, 2.18, 14.3], [4.11, 5.11, 14.45], [2.09, 3.44, 14.62], [0.17, 6.4, 14.74], [4.53, 2.52, 14.85], [1.67, 0.85, 15.02], [3.57, 3.78, 15.17], [1.11, 6.16, 16.03], [3.54, 4.04, 16.77], [1.13, 6.42, 17.62], [1.67, 2.51, 17.77], [4.53, 0.84, 17.94], [2.61, 3.8, 18.06], [-0.35, 6.76, 18.17], [1.67, 5.08, 18.35], [1.13, 1.18, 18.49], [3.54, 3.55, 19.35], [1.11, 1.44, 20.09], [3.54, 3.82, 20.96], [1.58, 6.77, 21.04], [-0.38, 5.08, 21.26], [0.19, 1.2, 21.4], [2.07, 4.19, 21.52], [4.11, 2.48, 21.67], [1.08, 5.44, 21.84], [1.14, 0.93, 22.67], [0.99, 5.76, 23.42], [1.4, 1.25, 24.25], [-0.41, 4.09, 24.84], [2.45, 2.46, 24.41], [0.11, 5.6, 24.78], [-0.02, 1.55, 24.96], [3.68, 6.58, 24.81], [3.75, 2.72, 25.41], [0.94, 6.09, 26.09], [1.11, 12.32, 7.01], [1.37, 7.4, 8.98], [-0.63, 10.31, 7.81], [2.32, 8.46, 8.28], [0.29, 11.66, 8.13], [-0.13, 7.83, 8.83], [-0.79, 12.7, 8.92], [3.75, 9.11, 8.7], [1.14, 11.15, 9.49], [3.54, 9.55, 10.26], [1.16, 11.54, 11.02], [1.71, 7.68, 10.93], [2.15, 12.81, 11.3], [2.61, 9.08, 11.45], [-0.26, 11.98, 11.65], [1.58, 10.23, 11.88], [-1.28, 13.17, 11.87], [3.54, 8.76, 12.71], [-1.33, 13.49, 13.45], [3.57, 9.02, 14.3], [1.67, 11.96, 14.45], [-0.35, 10.28, 14.62], [2.61, 13.24, 14.74], [2.09, 9.36, 14.85], [-0.76, 7.69, 15.02], [1.13, 10.62, 15.17], [-1.33, 13.0, 16.03], [1.11, 10.88, 16.77], [-1.31, 13.26, 17.62], [-0.76, 9.35, 17.77], [2.09, 7.68, 17.94], [0.17, 10.64, 18.06], [2.09, 13.6, 18.17], [-0.76, 11.92, 18.35], [3.57, 8.02, 18.49], [1.11, 10.39, 19.35], [3.54, 8.28, 20.09], [1.15, 10.69, 20.93], [-0.69, 13.62, 21.34], [2.1, 11.97, 21.23], [2.54, 8.03, 21.32], [-0.35, 11.0, 21.41], [1.68, 9.36, 21.65], [-1.3, 12.21, 21.86], [3.46, 7.75, 22.59], [-1.39, 12.18, 23.47], [3.26, 7.98, 24.17], [1.26, 10.97, 24.4], [-0.69, 9.23, 24.58], [2.48, 11.99, 24.71], [1.76, 8.38, 24.6], [1.88, 13.47, 24.96], [0.79, 9.58, 25.13], [3.24, 11.46, 26.02], [1.76, 13.08, 38.98], [1.66, 15.82, 39.13], [1.86, 18.56, 39.13], [0.54, 15.14, 36.77], [2.95, 16.49, 36.86], [0.58, 17.89, 36.86], [1.76, 17.19, 34.62], [1.75, 19.94, 34.62], [1.78, 14.44, 34.62], [2.98, 15.15, 32.39], [0.53, 16.5, 32.38], [-1.91, 17.89, 32.42], [1.81, 13.11, 30.25], [1.74, 15.84, 30.14], [1.71, 18.56, 30.13], [-2.27, 19.3, 27.57], [-1.87, 16.56, 27.69], [0.39, 17.91, 28.03], [-0.67, 17.19, 38.98], [-0.78, 19.92, 39.13], [1.86, 2.14, 39.13], [-1.89, 19.24, 36.77], [2.95, 0.07, 36.86], [0.58, 1.47, 36.86], [1.76, 0.77, 34.62], [1.75, 3.53, 34.62], [-0.66, 18.55, 34.62], [0.52, 19.25, 32.39], [0.52, 0.08, 32.42], [2.96, 1.47, 32.42], [-0.77, 17.16, 30.19], [-0.77, 19.88, 30.13], [1.71, 2.13, 30.21], [3.02, 2.79, 27.99], [2.75, 0.1, 27.98], [0.52, 1.45, 27.97], [4.2, 0.77, 38.98], [4.1, 3.5, 39.13], [-0.58, 6.24, 39.13], [2.98, 2.82, 36.77], [0.51, 4.18, 36.86], [3.02, 5.58, 36.86], [4.2, 4.88, 34.62], [-0.69, 7.63, 34.62], [4.21, 2.13, 34.62], [0.53, 2.83, 32.43], [2.98, 4.19, 32.42], [0.56, 5.59, 32.42], [4.12, 0.77, 30.22], [4.21, 3.51, 30.22], [-0.61, 6.28, 30.16], [0.66, 6.76, 27.79], [0.61, 4.01, 28.05], [3.17, 5.49, 28.0], [1.76, 4.88, 38.98], [1.66, 7.61, 39.13], [1.86, 10.35, 39.13], [0.54, 6.93, 36.77], [2.95, 8.28, 36.86], [0.58, 9.68, 36.86], [1.76, 8.98, 34.62], [1.75, 11.74, 34.62], [1.78, 6.23, 34.62], [3.0, 6.93, 32.38], [0.56, 8.29, 32.39], [3.01, 9.67, 32.35], [1.8, 4.89, 30.22], [1.84, 7.64, 30.12], [1.83, 10.37, 30.11], [3.09, 11.13, 27.83], [3.04, 8.24, 27.92], [0.73, 9.63, 27.56], [-0.67, 8.98, 38.98], [-0.78, 11.71, 39.13], [-0.58, 14.45, 39.13], [2.98, 11.03, 36.77], [0.51, 12.39, 36.86], [3.02, 13.78, 36.86], [-0.67, 13.09, 34.62], [-0.69, 15.84, 34.62], [-0.66, 10.34, 34.62], [0.57, 11.03, 32.38], [3.0, 12.37, 32.42], [0.54, 13.79, 32.42], [-0.56, 9.02, 30.07], [-0.59, 11.76, 30.14], [-0.69, 14.44, 30.15], [0.54, 15.14, 27.87], [0.66, 12.42, 27.97], [2.96, 13.91, 27.96]], "largest_force_eV_per_A": 0.043}, "notes_on_the_results": {"warnings": ["The slab of SiO₂ carries a field, by which its levels are put 0.94 eV higher at the interface than in its middle. The values are less sure for that.", "Alone, the slab of SiO₂ has states deep in its gap, as a face that isn't fully reconstructed does. Its bare levels, the dipole and the work may therefore be far from a real surface's, and so may the line-up where the crystals hardly bond.", "Alone, the slab of SiO₂ has rearranged, moving an atom of O by 1.9 Å. Its bare levels are that slab's, and the work is measured against it."]}, "run_times": ["structure search with the learned potential PET-MAD and D3 (252 atoms): 892 s on 16 vCPUs (AMD EPYC).", "r²SCAN+rVV10 potentials and edges of a bulk crystal in our DFT code (9 atoms): 8 s on 16 vCPUs (AMD EPYC).", "HSE06 band edges of a bulk crystal in our DFT code (9 atoms): 16 s on 16 vCPUs (AMD EPYC).", "r²SCAN+rVV10 relaxation of a slab in our DFT code, 4 runs (90 to 252 atoms): 385 to 3,610 s each on 16 vCPUs (AMD EPYC, Intel Xeon).", "r²SCAN+rVV10 single point of a slab in our DFT code (252 atoms): 495 s on 60 vCPUs (AMD EPYC).", "r²SCAN+rVV10 single point of a slab in our DFT code, 2 runs (90 to 162 atoms): 153 to 219 s each on 16 vCPUs (AMD EPYC)."]}